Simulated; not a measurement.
{"series": "Pairs of an interstitial C with a defect between the sites in 4H-SiC, at the charge +2", "what_changes": "the partner", "about": "These values are gathered from the members' own records, and the series may have further members that aren't given here. A pair of members is compared in the methods that have both. The methods disagree on it if two put it in opposite orders, each by more than any stated margin, and it's otherwise too close to tell if one is within that margin. Signs are counted likewise. A percentage is null where the mean size is within the margin. Agreement between methods doesn't show that they're right.", "quantities": [{"quantity": "the relaxation volume with the Fermi level tied to the conduction band's edge, in Å³", "methods_and_checks": ["Plane-wave PAW DFT, from supercells' stresses, with each method on its own lattice. Against measurements, and as a share of their mean size, HSE06 missed the volumes of 12 dopants in Si, Ge, GaAs and diamond by 20% on average, the pressure shifts of 16 levels in Si, Ge, GaAs and InP by 19%, and the traceless dipoles of 6 defects in Si and diamond by 26%, with every clear sign right. Most of those levels' shifts are largely the band's own. No other host was checked, and so no oxide or nitride."], "members": [{"member": "an interstitial C", "HSE06": 20.0, "DD-r²SCAN": 20.3, "r²SCAN": 20.5}, {"member": "an interstitial O", "HSE06": 18.5, "DD-r²SCAN": 18.8, "r²SCAN": 19.1}], "agreement": {"margin": 0.7, "all methods": {"on_each_member's_sign": {"agree": 2, "disagree": 0}, "on_each_pair's_order": {"agree": 1, "disagree": 0}}, "DD-r²SCAN against HSE06": {"on_each_member's_sign": {"agree": 2, "disagree": 0}, "on_each_pair's_order": {"agree": 1, "disagree": 0}, "mean_difference": 0.3, "mean_absolute_difference_as_percent_of_the_mean_size": 1.6, "mean_absolute_difference_in_changes_between_members_as_percent_of_their_mean_size": 0.0}, "r²SCAN against HSE06": {"on_each_member's_sign": {"agree": 2, "disagree": 0}, "on_each_pair's_order": {"agree": 1, "disagree": 0}, "mean_difference": 0.55, "mean_absolute_difference_as_percent_of_the_mean_size": 2.9, "mean_absolute_difference_in_changes_between_members_as_percent_of_their_mean_size": 6.7}}}]}